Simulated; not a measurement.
{"formula": "MgMnAl9", "space_group": "P6_3/mmc", "property": "orbital make-up of the electronic states", "method": {"name": "r²SCAN, with Löwdin's projections of the states", "program": "our DFT code", "known_error": "In our tests on 61 crystals, our DFT code and VASP agreed within 0.05 eV on a centre and 1 point on a share nine times in ten, but another choice of orbitals often changes a share by 10 to 60% of itself, and typically moves a centre by 0.1 eV, or by 0.3 for an early metal's d and 0.7 for a metal's p."}, "notes": ["Our DFT code projects the states on free atoms' orbitals, made orthogonal by Löwdin's method, and our own script averages over energy, so counts and shares are approximate.", "A shell's centre is the mean energy of the middle 80% of its filled states, over all its element's atoms, and its marks are the means around their 10% and 90% points. Its count includes its share of the bonds, so a formally empty shell has one too.", "Energies are from the Fermi level, and states are counted down to −12 eV, or −17 for Al 3p. A shell may have gaps between its marks, so its centre is a mean and needn't be a level. Weight in a distant band can pull a mark far out, and the centre too.", "Densities of states are of both spins, and are converged to about 5%, except beside narrow peaks and in dips. Those at the Fermi level are averaged over about 0.1 eV, so beside a steep edge they take in its tail.", "The rest of the states lies in shells that aren't named, such as most elements' outer s, or in no orbital, as between the atoms. Most metals' empty p shells aren't projected on, so their neighbours' counts and shares take in part of that weight.", "The remaining notes are on the crystal's structure and ground state.", "r²SCAN can give a metal moments that are too large, or that the real one lacks, and can choose the wrong order."], "caution": "The crystal's structure or ground state is in some doubt; see the notes after the results.", "values": {"filled_shells": {"Mn 3d": {"electrons_per_atom": 6.2, "centre_eV": -1.92, "lower_mark_eV": -3.8, "upper_mark_eV": -0.4}, "Al 3p": {"electrons_per_atom": 2.2, "centre_eV": -3.71, "lower_mark_eV": -8.0, "upper_mark_eV": -0.7}}, "states_at_the_fermi_level_per_eV_per_atom": 0.48, "mean_states_per_eV_per_atom_in_ranges_from_the_fermi_level": {"−1.5 to 0 eV": 0.51, "−0.3 to 0 eV": 0.52, "0 to 0.3 eV": 0.46, "0 to 1.5 eV": 0.4}, "shares_at_the_fermi_level_percent": {"Al 3p": 53, "Mn 3d": 26, "the rest": 21}, "states_at_the_fermi_level_per_eV_per_atom_of_its_element": {"Mn 3d": 1.35, "Al 3p": 0.31}}, "structure": {"cell": {"a": 7.442, "c": 8.04}, "sites": [["Mg", "2b", 0, 0, 0.25], ["Mn", "2c", "1/3", "2/3", 0.25], ["Al", "6h", 0.5303, 0.0606, 0.25], ["Al", "12k", 0.2045, 0.409, 0.0273]], "relaxed_in": "r²SCAN", "starting_structure": "a guess, made by putting other elements into a known structure and scaling its cell"}, "ground_state": {"method": "r²SCAN", "program": "our DFT code", "energy_above_hull_meV_per_atom": 149, "magnetic_order": "ferromagnetic", "kind_of_order_is_decided_in_this_method": false}, "notes_on_the_results": {"notes": ["Within 1.5 eV of the Fermi level the density of states, per eV and atom and averaged over about 0.1 eV, is highest (0.61) at the lower end of that range. Within 1.5 eV of the Fermi level it is lowest (0.27) at +0.75 eV.", "The remaining notes are on the crystal's structure and ground state.", "The magnetic order is undecided, since an order that lay near or below parallel spins in rougher runs has no final run on this structure.", "A distortion to a lower symmetry shifts atoms by up to 0.05 Å, which is averaged out in the structure that is given."]}, "run_times": {"this_property": ["Our DFT code, r²SCAN single point with density of states (44 atoms, 108 k-points, 400-point k-mesh for the density of states, spin-polarised): 2.4 min on 16 vCPUs (AMD EPYC)."]}}